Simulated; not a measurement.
{"material": "amorphous As₁₂Ge₆Te₅₀.₈Se₃₁.₂", "family": "chalcogenide glasses", "design": {"Ge": 6, "As": 12, "Sb": 0, "Si": 0, "Ga": 0, "chalcogens": {"Te": 62, "Se": 38}}, "nominal_atomic_percent": {"As": 12, "Ge": 6, "Te": 50.84, "Se": 31.16}, "method": "One small cell of this glass, which a learned potential quenched from the melt. r²SCAN-D3 in the DFT code relaxed the atoms without spin, in a cell whose volume the potential had set, and HSE06 was run on the result. A gap lies between a cell's highest filled and lowest empty levels at Γ. The gap without tail states leaves about four orbitals per hundred atoms out of each band. The formation energy is from the elements' crystals, with no correction. The quench is many orders of magnitude faster than any real melt's, and the glass has no hydrogen or pores, so a deposited film may be denser or lighter. This composition may crystallise or unmix when it is really melted. In tests r²SCAN-D3 lowered the potential's resting cells by 20 to 75 meV/atom, so the potential's structures are approximate.", "check_against_measurements": "None of these values has been checked against measurements.", "atoms_in_the_cell": {"As": 10, "Ge": 5, "Se": 25, "Te": 42}, "shows_crystalline_order": false, "formation_energy_ev_per_atom": 0.05, "r2scan_gap_ev": 0.629, "r2scan_gap_without_tail_states_ev": 1.071, "hse06_gap_ev": 0.945, "hse06_gap_without_tail_states_ev": 1.467, "relaxation": {"converged": true, "steps": 28, "energy_change_ev": -3.365, "largest_force_left_ev_per_angstrom": 0.046}, "structure_from_the_learned_potential": {"cubic_cell_side_angstrom": 14.053, "positions_angstrom": {"As": [[6.593, 1.513, 6.62], [3.035, 12.884, 12.359], [0.008, 12.656, 9.829], [4.769, 8.236, 4.449], [8.976, 4.674, 10.57], [1.076, 9.243, 13.868], [11.503, 7.648, 2.883], [4.44, 5.82, 10.747], [7.011, 12.651, 0.547], [4.192, 0.914, 0.574]], "Ge": [[8.192, 6.896, 4.502], [5.663, 3.536, 8.901], [3.336, 4.238, 1.137], [0.252, 8.885, 3.845], [0.313, 2.667, 3.686]], "Se": [[4.542, 5.528, 8.321], [9.774, 5.187, 5.087], [4.897, 0.379, 12.359], [6.808, 10.871, 12.945], [9.376, 5.317, 12.88], [14.026, 11.423, 13.852], [7.764, 3.288, 7.854], [3.013, 7.669, 5.98], [11.141, 4.971, 9.517], [13.076, 1.975, 1.818], [9.212, 13.508, 0.009], [1.629, 10.863, 9.666], [1.413, 7.156, 9.244], [7.786, 13.552, 7.314], [2.391, 2.426, 14.017], [12.247, 9.933, 3.303], [3.165, 9.619, 12.556], [13.585, 6.639, 3.693], [6.012, 6.318, 5.231], [0.085, 6.105, 7.607], [10.322, 3.285, 13.626], [5.998, 6.573, 1.13], [2.709, 13.066, 0.711], [4.631, 1.565, 8.075], [5.64, 3.771, 11.264]], "Te": [[10.443, 11.563, 8.312], [8.353, 7.308, 1.919], [2.096, 4.668, 3.436], [10.546, 1.292, 5.003], [3.865, 12.029, 9.074], [1.365, 9.65, 6.068], [3.919, 12.247, 5.025], [0.717, 4.962, 12.439], [6.301, 7.656, 11.366], [5.997, 10.337, 5.794], [8.861, 3.133, 3.845], [13.861, 12.716, 3.495], [8.245, 7.038, 9.572], [12.144, 11.045, 12.154], [9.123, 12.686, 4.037], [12.142, 7.53, 0.287], [4.93, 9.784, 0.354], [4.185, 2.333, 4.087], [2.868, 6.28, 13.668], [11.065, 0.942, 9.388], [1.222, 3.866, 7.199], [5.925, 4.029, 1.4], [9.008, 8.956, 5.907], [12.606, 3.064, 10.423], [11.933, 4.212, 1.376], [5.703, 13.986, 3.812], [8.694, 11.287, 10.517], [10.797, 12.648, 1.843], [13.786, 7.26, 11.205], [0.495, 13.911, 7.536], [12.903, 3.15, 5.809], [11.901, 9.309, 9.026], [1.139, 0.451, 11.36], [7.303, 10.972, 2.589], [1.85, 0.608, 4.174], [7.074, 13.548, 9.828], [10.303, 9.359, 13.431], [8.993, 1.294, 11.135], [11.305, 7.655, 6.861], [12.871, 12.287, 6.064], [5.306, 9.768, 8.496], [2.197, 9.394, 2.205]]}}, "structure_relaxed_by_dft": {"cubic_cell_side_angstrom": 14.053, "positions_angstrom": {"As": [[6.741, 1.429, 7.053], [3.485, 12.84, 12.2], [0.339, 12.324, 9.709], [4.861, 8.296, 4.171], [9.403, 4.608, 10.45], [0.797, 9.401, 13.64], [11.463, 7.791, 3.104], [4.816, 5.996, 11.218], [6.174, 12.401, 1.144], [3.977, 1.032, 0.667]], "Ge": [[8.13, 6.79, 4.412], [5.795, 3.584, 9.289], [2.984, 4.278, 1.544], [0.258, 9.197, 3.51], [0.311, 2.495, 3.907]], "Se": [[4.545, 5.539, 8.848], [9.542, 5.051, 5.226], [4.758, 0.854, 12.413], [6.312, 11.228, 13.008], [10.205, 5.674, 12.468], [13.744, 11.553, 13.548], [7.739, 3.433, 7.94], [2.979, 7.73, 5.53], [11.386, 4.469, 9.025], [12.816, 2.083, 2.158], [7.673, 0.149, 0.486], [2.048, 10.782, 9.07], [1.244, 7.468, 9.077], [7.861, 13.479, 7.925], [2.064, 2.473, 0.328], [12.119, 10.153, 3.366], [2.827, 9.567, 12.18], [13.664, 6.885, 3.523], [5.917, 6.403, 5.189], [0.463, 6.303, 7.184], [10.224, 3.897, 0.008], [6.026, 6.313, 0.898], [2.674, 13.067, 0.429], [4.831, 1.512, 8.663], [6.134, 3.994, 11.606]], "Te": [[10.348, 11.33, 8.052], [8.364, 6.665, 1.793], [2.016, 4.491, 3.974], [9.777, 1.354, 5.492], [4.357, 11.933, 8.97], [1.383, 9.792, 5.776], [3.847, 12.066, 4.836], [1.286, 4.867, 12.11], [6.787, 7.775, 11.349], [6.012, 10.336, 5.602], [9.03, 3.139, 3.554], [13.431, 13.156, 3.37], [8.598, 6.939, 9.417], [11.655, 11.034, 12.118], [9.108, 12.827, 3.867], [11.995, 7.739, 0.533], [4.868, 9.225, 13.684], [4.233, 2.271, 4.423], [2.473, 6.382, 0.117], [11.567, 0.447, 9.441], [1.135, 3.831, 7.464], [5.503, 3.907, 2.086], [9.058, 8.916, 5.722], [12.548, 2.784, 10.518], [12.378, 4.552, 1.264], [5.782, 13.938, 4.053], [8.781, 10.679, 10.369], [9.976, 13.594, 1.406], [13.799, 6.83, 11.034], [0.074, 13.941, 7.641], [12.958, 2.905, 6.08], [12.216, 9.392, 8.411], [1.691, 0.211, 10.845], [7.64, 10.661, 2.431], [1.946, 0.392, 3.76], [7.588, 13.292, 10.506], [10.072, 9.597, 13.893], [9.478, 1.087, 11.324], [11.275, 7.407, 6.588], [12.987, 12.02, 5.861], [5.483, 9.553, 8.299], [2.11, 9.832, 1.837]]}}, "run_times": ["a learned potential's quench at 0.5 K/ps in LAMMPS, 4 melts to a run, 4 runs (398 to 401 atoms): 5,544 to 5,718 s each on 4 vCPUs (AMD EPYC).", "a learned potential's quench of 6 small cells in LAMMPS (81 atoms): 272 s on 4 vCPUs (AMD EPYC).", "r²SCAN-D3 relaxation, 6 runs (81 to 83 atoms): 279 to 557 s each on 16 vCPUs (AMD EPYC, Intel Xeon).", "r²SCAN-D3 single point, 6 runs (81 to 83 atoms): 13 to 54 s each on 16 vCPUs (AMD EPYC, Intel Xeon).", "HSE06 single point, 6 runs (81 to 83 atoms): 34 to 136 s each on 16 vCPUs (AMD EPYC, Intel Xeon)."]}